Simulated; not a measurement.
{"material": "C2/m Ni₃Sn₄(100) on C2/m As₂Te₃(100)", "family": "metals on semiconductors and insulators", "design": {"substrate": "As2Te3", "film": "Ni3Sn4", "fit": 1}, "method": "One abrupt interface between two stoichiometric slabs in vacuum, at 0 K, with the film strained to the substrate. Indices are on the axes of each space group's standard setting. Each crystal was relaxed beforehand in r²SCAN+rVV10 in VASP. The learned potential PET-MAD ranked its faces and endings, and with D3 chose the arrangement, and but for magnetic metals and some other magnets set the film's thinning and inner displacements and each slab's far face, which DFT holds as they are. r²SCAN+rVV10 in our DFT code (PAW, 480 eV, dipole correction) relaxed up to 6 Å on each side of the interface, and the same atoms of each slab alone, for up to three pairs of endings. The values are those of the pair with the highest work of separation less the cost of its two cuts, which is the potential's less what the bare slabs gain in DFT. Band edges are those of the unstrained bulk crystals in HSE06, plus any spin–orbit shift from r²SCAN in VASP, lined up by the atoms' potentials in each slab's middle, and followed to the interface along any field there.", "check_against_measurements": {"summary": "The barriers were compared with published measurements on 249 pairs, whatever face was measured and with a pair's two barriers related by its measured gap, and were 0.45 eV off for electrons and 0.53 for holes (root mean square), with the largest misses on wide gaps. Their differences between two substrates under one metal beat predicting none, though for electrons only narrowly without the gaps of over 5 eV, but those between two metals on one substrate didn't: they were 0.44 eV off against 0.38, though 70% of those measured at 0.2 eV or more had the right sign. The works were compared with those of 62 pairs, mostly from liquid drops on ceramics or glass and then raised by 28% (the median by which the solid metals' calculated surface energies exceed their liquids' measured surface tensions), and were 0.76 J/m² too high on average, most of all on nitrides, SiC and diamond, and their differences were worse than predicting none (1.04 against 0.54 J/m²). The dipole is unchecked. Where two metals' barriers were calculated to differ by 0.65 eV or more, the measured difference was typically a third of that, so a ranking of metals is the calculation's, and may not hold in real contacts. The 25 electron barriers that were calculated at 0.6 eV or less, with 1.5 eV or more for holes, were 0.5 eV too low on average. About a fifth of the library was added after this comparison: most of its magnets, ordered alloys and semimetals, every crystal of over 24 atoms, and those with Pr, Nd or a noble gas. Eleven electron barriers with those metals, seven of them Cr's, were then 0.77 eV off, or 0.43 without Cr on BN, which was 2.2 eV too low. Three more were stopped unfinished.", "properties": {"electron barrier": {"bar": "missed, with an error in a change of substrate of 0.63 eV, against a bar of 0.40 and 1.31 for predicting no change", "least_change_taken_as_resolved": "0.65 eV"}, "hole barrier": {"bar": "missed, with an error in a change of substrate of 0.80 eV, against a bar of 0.40 and 1.71 for predicting no change", "least_change_taken_as_resolved": "0.8 eV"}}, "failed": {"a barrier's change between two metals on one substrate": "an error of 0.44 eV, against a bar of 0.40 and 0.38 for predicting no change", "work of separation": "an error in a change of 1.04 J/m², against a bar of 0.45 and 0.54 for predicting no change"}}, "known_limit": "Against measurements of liquid metals on crystals with a gap, this method's works of separation did worse than predicting no change. They are those of ideal, clean faces, and can be many times the measured ones, above all on diamond, SiC and nitrides. Our DFT code often warns that a k-mesh, which is shifted off Γ, lacks the crystal's symmetry. For 107 bulk crystals with that warning, the HSE06 gaps were within 0.1 eV of VASP's. Its effect on the slabs is untested.", "warnings": ["Spin–orbit coupling may close or invert As₂Te₃'s gap, which these edges don't allow for, so they may be out by a few tenths of an eV.", "Nothing tests how far the two crystals would react in time, or whether this interface could be grown. Other faces, endings or oxygen contents can give very different values."], "caution": "Some of these results are doubtful; see the notes after them.", "substrate": {"formula": "As2Te3", "space_group": "C2/m", "lattice_lengths_A": [14.653, 4.022, 10.022], "face": "(100)", "cells_in_the_ending": 1, "outer_planes_before_relaxing": "Te, AsTe at 1.3 Å, AsTe at 2.6 Å", "on_the_relaxed_bare_face": "each element's outermost atom lies at a depth of 0.0 Å for Te and 1.2 Å for As", "hse06_gap_eV": 0.67, "r2scan_rvv10_gap_without_spin_orbit_coupling_eV": 0.57, "spin_orbit_coupling_included": true, "bare_ionisation_energy_eV": 4.88, "bare_electron_affinity_eV": 4.22}, "film": {"formula": "Ni3Sn4", "space_group": "C2/m", "lattice_lengths_A": [12.135, 4.041, 5.201], "face": "(100)", "cells_in_the_ending": 1, "outer_planes_before_relaxing": "Ni, Sn at 0.8 Å, Sn at 2.0 Å, Ni at 2.5 Å", "on_the_relaxed_bare_face": "each element's outermost atom lies at a depth of 0.0 Å for Ni and 0.6 Å for Sn", "note": "The lattice lengths are the unstrained crystal's, and the bare levels the strained film's.", "bare_work_function_eV": 4.22}, "fit": "2 cells of Ni₃Sn₄(100) on 1 of As₂Te₃(100), with [010] along [010], in 40.3 Å² and 68 atoms; the film is strained by −0.5% and −3.6% in the plane and +1.9% along its normal", "values": {"electron_barrier_eV": 0.18, "hole_barrier_eV": 0.48, "work_of_separation_J_per_m2": 1.57, "shortest_distance_across_A": 2.27, "interface_dipole_eV": -0.18}, "standard_errors": {}, "definitions": {"electron_barrier_eV": "The substrate's conduction edge less the Fermi level.", "hole_barrier_eV": "The Fermi level less the substrate's valence edge.", "work_of_separation_J_per_m2": "The energy to part the interface into two relaxed slabs, with the film still strained.", "shortest_distance_across_A": "The shortest distance between an atom of the substrate and one of the film.", "interface_dipole_eV": "How far joining raises the film's levels against the substrate's, from where a common vacuum level puts them."}, "search": ["the learned potential PET-MAD, with D3's dispersion, relaxed 48 placings of 3 pairs of endings, and has a work of separation of 1.63 J/m² for this one", "As₂Te₃ ends, before relaxing and in one cell of its face, in Te, AsTe at 1.3 Å, AsTe at 2.6 Å", "Ni₃Sn₄ ends, before relaxing and in one cell of its face, in Ni, Sn at 0.8 Å, Sn at 2.0 Å, Ni at 2.5 Å"], "other_endings": ["in the same DFT with Ni₃Sn₄ ending in Sn, Ni at 0.8 Å, Sn at 1.7 Å, Sn at 2.9 Å, which ranks 0.60 J/m² behind: electron barrier 0.26 eV, hole barrier 0.41 eV, dipole +0.02 eV and work of separation 0.88 J/m², with a bare work function of 4.50 eV for Ni₃Sn₄ and Ni–Te nearest across (its joined cell's furthest atom, of As, moved 0.74 Å)", "in the same DFT with Ni₃Sn₄ ending in Sn, Ni at 0.5 Å, Ni at 1.3 Å, Sn at 1.8 Å, which ranks 0.77 J/m² behind: electron barrier 0.26 eV, hole barrier 0.40 eV, dipole −0.01 eV and work of separation 0.70 J/m², with a bare work function of 4.47 eV for Ni₃Sn₄ and Ni–Te nearest across (its joined cell's furthest atom, of As, moved 0.96 Å)"], "bonding": "shortest distance across 2.27 Å (Ni–As, the film's atom first); contacts within 1.17 times their covalent radii and 0.7 Å of both atoms' shortest: Ni–As 2.5 per nm² at 2.27 Å, Ni–Te 9.9 per nm² at 2.52–2.76 Å, Sn–Te 9.9 per nm² at 3.05–3.17 Å", "structure": {"cell_A": [[4.022, 0.0, 0.0], [0.0, 10.022, 0.0], [0.0, 0.0, 53.76]], "symbols": "Te As Te As Te Te As Te As Te Te As Te As Te Te As Te As Te Te As Te As Te Te As Te As Te Te As Te As Te Te As Te As Te Sn Sn Ni Ni Sn Sn Ni Sn Sn Ni Ni Sn Sn Ni Sn Sn Ni Ni Sn Sn Ni Sn Sn Ni Ni Sn Sn Ni", "substrate_atoms": 40, "positions_from_the_learned_potential_A": [[2.01, 5.13, 6.9], [4.02, 6.5, 8.1], [4.01, 1.83, 8.32], [2.0, 3.48, 9.44], [2.0, 8.78, 9.75], [4.02, 5.36, 10.47], [4.01, 0.61, 10.78], [2.0, 2.27, 11.9], [2.01, 7.55, 12.07], [0.0, 8.96, 13.28], [4.02, 4.61, 14.27], [2.01, 6.02, 15.48], [2.01, 1.3, 15.65], [4.02, 2.95, 16.76], [4.02, 8.18, 17.03], [2.01, 4.8, 17.82], [2.01, 0.01, 18.09], [4.02, 1.66, 19.2], [4.02, 6.96, 19.38], [2.01, 8.37, 20.58], [2.01, 4.02, 21.57], [0.0, 5.43, 22.78], [4.02, 0.71, 22.96], [2.01, 2.36, 24.07], [2.01, 7.59, 24.34], [4.02, 4.21, 25.12], [0.0, 9.44, 25.39], [2.01, 1.07, 26.5], [2.01, 6.37, 26.68], [0.0, 7.78, 27.89], [4.02, 3.43, 28.88], [2.01, 4.76, 30.05], [2.01, 0.08, 30.44], [0.0, 1.37, 31.7], [4.02, 6.98, 31.57], [2.0, 3.45, 32.51], [2.01, 8.31, 32.7], [0.04, 0.6, 34.51], [4.02, 4.45, 34.12], [1.99, 6.73, 35.05], [1.99, 3.61, 46.86], [4.01, 6.45, 45.9], [4.01, 3.99, 45.11], [2.0, 7.55, 44.36], [2.0, 5.07, 43.88], [4.01, 7.83, 42.72], [2.0, 6.51, 41.82], [4.01, 5.16, 40.93], [2.0, 7.95, 39.81], [2.0, 5.44, 39.2], [4.01, 4.04, 38.39], [4.01, 6.55, 37.93], [2.0, 4.12, 36.71], [4.02, 2.86, 35.75], [1.99, 8.62, 46.86], [4.01, 1.44, 45.9], [4.01, 9.0, 45.11], [2.0, 2.54, 44.36], [2.0, 0.06, 43.88], [4.01, 2.82, 42.72], [2.0, 1.49, 41.82], [4.01, 0.15, 40.95], [2.0, 2.96, 39.8], [1.99, 0.47, 39.24], [4.01, 9.02, 38.53], [4.0, 1.54, 37.9], [1.99, 9.38, 36.84], [4.0, 8.1, 35.94]], "relaxed_positions_A": [[2.01, 5.13, 6.9], [4.02, 6.5, 8.1], [4.01, 1.83, 8.32], [2.0, 3.48, 9.44], [2.0, 8.78, 9.75], [4.02, 5.36, 10.47], [4.01, 0.61, 10.78], [2.0, 2.27, 11.9], [2.01, 7.55, 12.07], [0.0, 8.96, 13.28], [4.02, 4.61, 14.27], [2.01, 6.02, 15.48], [2.01, 1.3, 15.65], [4.02, 2.95, 16.76], [4.02, 8.18, 17.03], [2.01, 4.8, 17.82], [2.01, 0.01, 18.09], [4.02, 1.66, 19.2], [4.02, 6.96, 19.38], [2.01, 8.37, 20.58], [2.01, 4.02, 21.57], [0.0, 5.43, 22.78], [4.02, 0.71, 22.96], [2.01, 2.36, 24.07], [2.01, 7.59, 24.34], [4.02, 4.21, 25.12], [0.0, 9.44, 25.39], [2.01, 1.07, 26.5], [2.01, 6.37, 26.68], [0.0, 7.78, 27.89], [4.02, 3.43, 28.88], [2.01, 4.52, 30.31], [2.01, -0.06, 30.02], [0.0, 0.85, 31.66], [4.01, 6.7, 31.54], [2.01, 2.97, 32.62], [2.0, 8.36, 32.19], [-0.0, 0.59, 34.95], [4.02, 4.19, 34.11], [2.0, 6.77, 35.1], [2.0, 3.6, 46.99], [4.01, 6.44, 46.03], [4.01, 3.98, 45.24], [2.0, 7.54, 44.49], [2.0, 5.06, 44.01], [4.02, 7.82, 42.86], [2.0, 6.5, 41.95], [4.01, 5.15, 41.05], [2.0, 7.96, 39.94], [2.0, 5.46, 39.34], [4.01, 4.07, 38.49], [4.01, 6.56, 38.02], [2.0, 4.21, 36.76], [4.02, 2.9, 35.97], [2.0, 8.61, 46.99], [4.01, 1.43, 46.03], [4.01, 8.99, 45.24], [2.0, 2.53, 44.49], [2.0, 0.05, 44.01], [4.02, 2.81, 42.86], [2.0, 1.48, 41.95], [4.01, 0.12, 41.08], [2.0, 2.99, 39.94], [2.0, 0.48, 39.35], [4.01, 9.03, 38.64], [4.01, 1.56, 38.09], [2.0, 9.34, 36.96], [4.01, 8.09, 36.04]], "largest_force_eV_per_A": 0.027}, "notes_on_the_results": {"warnings": ["The joined cell has rearranged, moving an atom of As in As₂Te₃ by 1.6 Å, and another search could end elsewhere.", "The crystals have begun to react or mix, and the values include that. These atoms have lost at least half of their shortest bonds to their own crystal, and are bonded to the other: 1 Te of As₂Te₃ (from As to Ni)."]}, "run_times": ["structure search with the learned potential PET-MAD and D3 (68 atoms): 195 s on 16 vCPUs (AMD EPYC).", "r²SCAN+rVV10 potentials and edges of a bulk crystal in our DFT code (10 atoms): 6 s on 16 vCPUs (AMD EPYC).", "HSE06 band edges of a bulk crystal in our DFT code (10 atoms): 19 s on 16 vCPUs (AMD EPYC).", "r²SCAN+rVV10 relaxation of a slab in our DFT code, 7 runs (28 to 68 atoms): 24 to 249 s each on 16 vCPUs (AMD EPYC).", "r²SCAN+rVV10 single point of a slab in our DFT code, 7 runs (28 to 68 atoms): 22 to 335 s each on 16 vCPUs (AMD EPYC)."]}